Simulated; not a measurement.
{"formula": "Fr2TlRhF6", "space_group": "Fm-3m", "property": "orbital make-up of the electronic states", "method": {"name": "r²SCAN, with Löwdin's projections of the states", "program": "our DFT code", "known_error": "In our tests on 61 crystals, our DFT code and VASP agreed within 0.05 eV on a centre and 1 point on a share nine times in ten, but another choice of orbitals often changes a share by 10 to 60% of itself, and typically moves a centre by 0.1 eV, or by 0.3 for an early metal's d and 0.7 for a metal's p."}, "notes": ["Our DFT code projects the states on free atoms' orbitals, made orthogonal by Löwdin's method, and our own script averages over energy, so counts and shares are approximate.", "A shell's centre is the mean energy of the middle 80% of its filled states, over all its element's atoms, and its marks are the means around their 10% and 90% points. Its count includes its share of the bonds, so a formally empty shell has one too.", "What a shell has below the lowest energy that is counted, as in the 2s bands of N, O and F, is left out, so its count can be short.", "Energies are from the valence-band top, and states are counted down to −12 eV, or −17 for Tl 6s. A shell may have gaps between its marks, so its centre is a mean and needn't be a level. Weight in a distant band can pull a mark far out, and the centre too.", "The shares of the highest filled and the lowest empty state are means over any states that are degenerate with them. Those within 0.3 eV can differ, since a flatter band nearby can outweigh that state.", "The rest of the states lies in shells that aren't named, such as most elements' outer s, or in no orbital, as between the atoms. Most metals' empty p shells aren't projected on, so their neighbours' counts and shares take in part of that weight.", "These states are calculated without spin–orbit coupling, which would split Tl 6p.", "The remaining notes are on the crystal's structure and ground state.", "Nearly all the compounds of Fr from which the hull is built are copies of like elements' compounds, so a missing competing phase is likelier than usual.", "In our tests on compounds of Rh, Ir, Pd, Pt or Au with oxygen or a halogen, the gap in r²SCAN was typically 30 to 50% narrower than HSE06's, which may itself be too wide.", "With spin–orbit coupling a gap in r²SCAN is usually too narrow, so it needn't be nearer the real one than the gap without."], "values": {"filled_shells": {"Tl 6s": {"electrons_per_atom": 1.8, "centre_eV": -3.23, "lower_mark_eV": -6.7, "upper_mark_eV": -1.6}, "Tl 6p": {"electrons_per_atom": 0.5, "centre_eV": -5.48, "lower_mark_eV": -6.6, "upper_mark_eV": -3.2}, "Rh 4d": {"electrons_per_atom": 7.1, "centre_eV": -1.63, "lower_mark_eV": -5.8, "upper_mark_eV": 0.0}, "F 2p": {"electrons_per_atom": 5.6, "centre_eV": -3.96, "lower_mark_eV": -5.9, "upper_mark_eV": -2.6}}, "shares_within_0.3_eV_of_the_valence_band_top_percent": {"Rh 4d": 74, "F 2p": 24, "the rest": 2}, "shares_within_0.3_eV_of_the_conduction_band_bottom_percent": {"Rh 4d": 62, "F 2p": 21, "Tl 6p": 10, "the rest": 6}, "shares_of_the_highest_filled_state_percent": {"Rh 4d": 74, "F 2p": 25, "the rest": 1}, "shares_of_the_lowest_empty_state_percent": {"Rh 4d": 62, "F 2p": 18, "Tl 6p": 13, "the rest": 7}}, "structure": {"cell": {"a": 9.306}, "sites": [["Fr", "8c", 0.25, 0.25, 0.25], ["Tl", "4a", 0, 0, 0], ["Rh", "4b", 0.5, 0.5, 0.5], ["F", "24e", 0.2855, 0, 0]], "relaxed_in": "r²SCAN", "starting_structure": "a guess, made by putting other elements into another crystal's structure, with its cell estimated from like compounds, by learned potentials and a fit to DFT's volumes"}, "ground_state": {"method": "r²SCAN", "program": "our DFT code", "energy_above_hull_meV_per_atom": 0, "magnetic_order": "none"}, "run_times": {"this_property": ["Our DFT code, r²SCAN single point with density of states (10 atoms, 5×5×5 k-mesh, 11×11×11 k-mesh for the density of states): 11 s on 16 vCPUs (Intel Xeon)."]}}